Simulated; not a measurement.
{"formula": "KScP2S6", "space_group": "Fdd2", "property": "effective masses", "method": {"name": "r²SCAN+rVV10 without spin–orbit coupling or phonons, as the bare bands' conductivity masses, averaged over each edge's carriers at 300 K", "program": "The DFT code and BoltzTraP2 26.3.1"}, "notes": ["A carrier's mass is the harmonic mean over directions.", "The distance to the next band is the least at one k-point, among the states within 0.1 eV of the edge.", "Coordinates of k are in the reciprocal axes of the conventional cell.", "The remaining notes are on the crystal's structure and ground state.", "The gap in r²SCAN+rVV10 is typically 20 to 30% too narrow, by our tests."], "caution": "Some of these results are doubtful; see the notes after them.", "values": {"electron_mass_mₑ": 5.8, "electron_masses_by_direction_mₑ": {"along c": 5.3, "along b": 6.0, "along a": 6.3}, "electron_density_of_states_mass_mₑ": 7.9, "effective_density_of_conduction_states_at_300_K_per_cm3": 5.6e+20, "conduction_bottom_at": "near k = (0.65, 0, 0)", "distance_to_the_next_conduction_band_eV": 0.0, "hole_mass_mₑ": 3.0, "hole_masses_by_direction_mₑ": {"along c": 2.3, "along b": 3.2, "along a": 4.0}, "hole_density_of_states_mass_mₑ": 6.5, "effective_density_of_valence_states_at_300_K_per_cm3": 4.2e+20, "valence_top_at": "near k = (0.39, 0.42, 0)", "distance_to_the_next_valence_band_eV": 0.0}, "structure": {"cell": {"a": 8.924, "b": 11.044, "c": 22.148}, "sites": [["K", "8a", 0, 0, 0], ["Sc", "8a", 0, 0, 0.3417], ["P", "16b", 0.1023, 0.439, 0.6791], ["S", "16b", 0.0097, 0.2337, 0.3601], ["S", "16b", 0.0303, 0.2668, 0.6665], ["S", "16b", 0.0482, 0.2183, 0.5104]], "relaxed_in": "r²SCAN+rVV10", "starting_structure": "a guess, made by putting other elements into another crystal's structure, and relaxing or resizing it with learned potentials"}, "ground_state": {"method": "r²SCAN+rVV10", "program": "dft", "energy_above_hull_meV_per_atom": 0, "magnetic_order": "none"}, "notes_on_the_results": {"on_the_method": {"known_error": "We have no test on bands as narrow as its electrons' and holes', whose masses depend strongly on the functional, and whose real carriers often hop as small polarons."}}, "run_times": {"this_property": ["r²SCAN+rVV10 single point with band energies, 6 runs (20 atoms, 25 k-points): from 10 s (bands at 28 k-points) to 73 s (bands at 320 k-points) on 16 vCPUs, summing to 3.0 min.", "r²SCAN+rVV10 single point with band energies (20 atoms, 25 k-points, bands at 2 k-points): 18 s on 4 vCPUs (Intel Xeon).", "BoltzTraP2, band interpolation and Boltzmann transport (20 atoms, 12 bands, 432 irreducible k-points): 10 s on 4 vCPUs (Intel Xeon).", "Together these used 49 vCPU-minutes."]}}